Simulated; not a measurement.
{"material": "P6₃mc CdSe(10-10) on I-42d AgInSe₂(101)", "family": "junctions of semiconductors and insulators", "design": {"substrate": "AgInSe2", "film": "CdSe", "fit": 1}, "method": "One abrupt interface between two stoichiometric slabs in vacuum, at 0 K, with the film strained to the substrate. Indices are on the axes of each space group's standard setting. Each crystal was relaxed beforehand in r²SCAN+rVV10 in VASP. The learned potential PET-MAD ranked its faces and endings, and with D3 chose the arrangement, and but for magnetic metals and some other magnets set the film's thinning and inner displacements and each slab's far face, which DFT holds as they are. r²SCAN+rVV10 in our DFT code (PAW, 480 eV, dipole correction) relaxed up to 6 Å on each side of the interface, and the same atoms of each slab alone, for up to three pairs of endings. The values are those of the pair with the highest work of separation less the cost of its two cuts, which is the potential's less what the bare slabs gain in DFT. Band edges are those of the unstrained bulk crystals in HSE06, plus any spin–orbit shift from r²SCAN in VASP, lined up by the atoms' potentials in each slab's middle, and followed to the interface along any field there.", "check_against_measurements": {"summary": "The valence offsets were compared with published measurements on 103 pairs, whatever face was measured, and the conduction offsets on 40, many of them derived from measured gaps. They were 0.91 and 0.93 eV off (root mean square). Half of the valence offsets were within 0.38 eV, but 19 missed by over 1 eV, and the worst by 3.9 eV. Sorted afterwards, those with a face that is said to be made neutral by a partly filled plane, or with a warning of a field, did no better than predicting no change, and those with a gap of over 6 eV were about 1.2 eV off. The work and the dipole are unchecked. About a fifth of the library was added after this comparison: most of its magnets, ordered alloys and semimetals, every crystal of over 24 atoms, and those with Pr, Nd or a noble gas.", "properties": {"valence offset": {"bar": "missed, with a mean error in a change of 0.92 eV, against a bar of 0.35 and 1.76 for predicting no change", "least_change_taken_as_resolved": "0.95 eV"}, "conduction offset": {"bar": "missed, with a mean error in a change of 0.70 eV, against a bar of 0.35 and 1.42 for predicting no change", "least_change_taken_as_resolved": "0.95 eV"}}}, "known_limit": "Our DFT code often warns that a k-mesh, which is shifted off Γ, lacks the crystal's symmetry. For 107 bulk crystals with that warning, the HSE06 gaps were within 0.1 eV of VASP's. Its effect on the slabs is untested.", "warnings": ["Nothing tests how far the two crystals would react in time, or whether this interface could be grown. Other faces, endings or oxygen contents can give very different values."], "caution": "Some of these results are doubtful; see the notes after them.", "substrate": {"formula": "AgInSe2", "space_group": "I-42d", "lattice_lengths_A": [6.128, 6.128, 11.779], "face": "(101)", "cells_in_the_ending": 1, "outer_planes_before_relaxing": "Se, In at 0.7 Å, Se at 1.3 Å, In at 2.0 Å", "on_the_relaxed_bare_face": "each element's outermost atom lies at a depth of 0.0 Å for Se, 1.3 Å for In and 3.2 Å for Ag", "hse06_gap_eV": 0.88, "r2scan_rvv10_gap_without_spin_orbit_coupling_eV": 0.36, "spin_orbit_coupling_included": true, "bare_ionisation_energy_eV": 5.94, "bare_electron_affinity_eV": 5.06}, "film": {"formula": "CdSe", "space_group": "P6_3mc", "lattice_lengths_A": [4.328, 4.328, 7.049], "face": "(10-10)", "cells_in_the_ending": 1, "outer_planes_before_relaxing": "CdSe, CdSe at 1.2 Å", "on_the_relaxed_bare_face": "each element's outermost atom lies at a depth of 0.0 Å for Se and 0.9 Å for Cd", "note": "The lattice lengths are the unstrained crystal's, and the bare levels the strained film's.", "hse06_gap_eV": 1.46, "r2scan_rvv10_gap_without_spin_orbit_coupling_eV": 1.08, "spin_orbit_coupling_included": true, "bare_ionisation_energy_eV": 6.22, "bare_electron_affinity_eV": 4.76}, "fit": "4 cells of CdSe(10-10) on 3 of AgInSe₂(101), with [0001] along [11-1], in 122.1 Å² and 216 atoms; the film is strained by +3.9% and −3.8% in the plane and +0.2% along its normal", "values": {"valence_offset_eV": -0.34, "conduction_offset_eV": 0.23, "work_of_separation_J_per_m2": 0.39, "shortest_distance_across_A": 2.61, "interface_dipole_eV": -0.06, "alignment": "straddling (type I), with the lower conduction edge in AgInSe₂ and the higher valence edge in AgInSe₂"}, "standard_errors": {}, "definitions": {"valence_offset_eV": "The film's valence edge less the substrate's.", "conduction_offset_eV": "The film's conduction edge less the substrate's.", "work_of_separation_J_per_m2": "The energy to part the interface into two relaxed slabs, with the film still strained.", "shortest_distance_across_A": "The shortest distance between an atom of the substrate and one of the film.", "interface_dipole_eV": "How far joining raises the film's levels against the substrate's, from where a common vacuum level puts them."}, "search": ["the learned potential PET-MAD, with D3's dispersion, relaxed 32 placings of 2 pairs of endings, and has a work of separation of 0.39 J/m² for this one", "AgInSe₂ ends, before relaxing and in one cell of its face, in Se, In at 0.7 Å, Se at 1.3 Å, In at 2.0 Å", "CdSe ends, before relaxing and in one cell of its face, in CdSe, CdSe at 1.2 Å"], "other_endings": ["in the same DFT with AgInSe₂ ending in Ag, Se at 0.7 Å, Ag at 1.4 Å, Se at 2.1 Å, which ranks 0.05 J/m² behind: valence offset −0.27 eV, conduction offset +0.31 eV, dipole +0.10 eV and work of separation 0.35 J/m², with a bare ionisation energy of 5.85 eV for AgInSe₂ and Se–Ag nearest across (its joined cell's furthest atom, of Ag, moved 1.31 Å; less sure, for a rearranged joined cell and a rearranged bare slab)"], "bonding": "shortest distance across 2.61 Å (Se–In, the film's atom first); contacts within 1.17 times their covalent radii and 0.7 Å of both atoms' shortest: Se–In 2.5 per nm² at 2.61–2.86 Å, Cd–Se 3.3 per nm² at 2.66–3.07 Å", "structure": {"cell_A": [[-3.064, 6.639, 0.0], [-15.321, -6.639, 0.0], [0.0, 0.0, 61.44]], "symbols": "Ag Se Ag Se In Se In Se Ag Se Ag Se In Se In Se Ag Se Ag Se In Se In Se Ag Se Ag Se In Se In Se Ag Se Ag Se In Se In Se Ag Se Ag Se In Se In Se Ag Se Ag Se In Se In Se Ag Se Ag Se In Se In Se Ag Se Ag Se In Se In Se Ag Se Ag Se In Se In Se Ag Se Ag Se In Se In Se Ag Se Ag Se In Se In Se Ag Se Ag Se In Se In Se Ag Se Ag Se In Se In Se Ag Se Ag Se In Se In Se Cd Se Cd Se Cd Se Cd Se Cd Se Cd Se Cd Se Cd Se Cd Se Cd Se Cd Se Cd Se Cd Se Cd Se Cd Se Cd Se Cd Se Cd Se Cd Se Cd Se Cd Se Cd Se Cd Se Cd Se Cd Se Cd Se Cd Se Cd Se Cd Se Cd Se Cd Se Cd Se Cd Se Cd Se Cd Se Cd Se Cd Se Cd Se Cd Se Cd Se Cd Se Cd Se Cd Se Cd Se Cd Se Cd Se Cd Se Cd Se", "substrate_atoms": 120, "positions_from_the_learned_potential_A": [[-6.25, -0.26, 7.41], [-8.1, 1.22, 6.71], [-6.44, 2.54, 8.13], [-4.43, -1.58, 8.48], [-9.09, 0.57, 8.98], [-10.62, 2.54, 9.8], [-6.11, -2.02, 10.44], [-1.54, -0.05, 11.08], [-6.13, 1.96, 11.79], [-7.69, 3.98, 12.47], [-3.06, -0.65, 13.15], [-10.72, 1.38, 13.86], [-9.19, 3.38, 14.51], [-4.56, 5.39, 15.19], [-6.13, 0.77, 15.87], [-7.66, 2.76, 16.52], [-6.13, 4.79, 17.23], [-10.76, 0.17, 17.91], [-9.19, 2.18, 18.59], [-4.6, 4.21, 19.3], [-6.13, -0.43, 19.95], [-7.63, 1.58, 20.63], [-6.13, 3.59, 21.31], [-4.6, -1.05, 21.96], [-9.19, 0.98, 22.66], [-10.76, 3.0, 23.34], [-6.13, -1.63, 24.02], [-7.66, 0.4, 24.73], [-6.13, 2.4, 25.38], [-7.63, 4.41, 26.06], [-3.06, -0.22, 26.74], [-10.72, 1.78, 27.39], [-9.06, 3.77, 28.27], [-5.08, 5.61, 28.97], [-6.09, 1.14, 29.54], [-7.9, 3.01, 30.58], [-6.39, 4.94, 31.53], [-11.16, 0.54, 31.78], [-9.91, 2.81, 32.31], [-3.95, 4.37, 32.25], [-3.19, 6.38, 7.41], [-1.97, 1.22, 6.71], [-15.63, -4.09, 8.13], [-16.69, -1.58, 8.48], [-2.97, 0.57, 8.98], [-4.49, 2.54, 9.8], [-3.04, 4.62, 10.44], [-13.79, -0.05, 11.08], [-15.32, -4.67, 11.79], [-16.89, -2.66, 12.47], [-15.32, -0.65, 13.15], [-4.6, 1.38, 13.86], [-3.06, 3.38, 14.51], [-13.76, -1.25, 15.19], [-15.32, -5.87, 15.87], [-1.53, 2.76, 16.52], [-15.32, -1.85, 17.23], [-4.63, 0.17, 17.91], [-3.06, 2.18, 18.59], [-13.79, -2.43, 19.3], [-3.06, 6.21, 19.95], [-1.5, 1.58, 20.63], [-15.32, -3.04, 21.31], [-16.85, -1.05, 21.96], [-3.06, 0.98, 22.66], [-4.63, 3.0, 23.34], [-3.06, 5.01, 24.02], [-1.53, 0.4, 24.73], [-15.32, -4.24, 25.38], [-16.82, -2.23, 26.06], [-15.32, -0.22, 26.74], [-4.6, 1.78, 27.39], [-3.17, 4.03, 28.13], [-13.65, -0.86, 28.6], [-15.16, -6.29, 29.15], [-16.45, -3.83, 29.48], [-15.18, -1.74, 30.47], [-4.63, 0.58, 31.76], [-3.27, 2.47, 30.75], [-14.01, -2.74, 32.55], [-12.38, -0.26, 7.41], [-14.22, 1.22, 6.71], [-9.51, -4.09, 8.13], [-10.56, -1.58, 8.48], [-15.22, 0.57, 8.98], [-13.69, -4.1, 9.8], [-12.24, -2.02, 10.44], [-7.66, -0.05, 11.08], [-12.26, 1.96, 11.79], [-10.76, -2.66, 12.47], [-9.19, -0.65, 13.15], [-13.79, -5.26, 13.86], [-12.26, -3.26, 14.51], [-7.63, -1.25, 15.19], [-12.26, 0.77, 15.87], [-10.72, -3.87, 16.52], [-9.19, -1.85, 17.23], [-16.89, 0.17, 17.91], [-12.26, -4.46, 18.59], [-7.66, -2.43, 19.3], [-12.26, -0.43, 19.95], [-13.76, 1.58, 20.63], [-9.19, -3.04, 21.31], [-10.72, -1.05, 21.96], [-15.32, 0.98, 22.66], [-13.82, -3.64, 23.34], [-12.26, -1.63, 24.02], [-13.79, 0.4, 24.73], [-12.26, 2.4, 25.38], [-10.69, -2.23, 26.06], [-9.19, -0.22, 26.74], [-13.79, -4.86, 27.39], [-12.13, -2.98, 28.12], [-7.75, -0.82, 28.79], [-12.18, 1.16, 29.44], [-10.6, -3.41, 30.18], [-9.45, -1.12, 30.75], [-16.71, 0.12, 31.28], [-12.19, -4.5, 31.92], [-7.61, -1.32, 32.52], [-7.77, -2.35, 53.87], [-8.77, -0.19, 54.73], [-10.98, -0.34, 53.34], [-12.17, 2.15, 53.23], [-5.65, -1.97, 50.73], [-6.79, 0.44, 50.83], [-9.08, 0.48, 49.51], [-10.22, 2.9, 49.49], [-7.55, -2.84, 47.02], [-8.69, -0.42, 47.04], [-11.0, -0.35, 45.75], [-12.14, 2.07, 45.73], [-5.63, -2.01, 43.27], [-6.77, 0.41, 43.29], [-9.08, 0.48, 42.0], [-10.22, 2.9, 41.97], [-7.55, -2.84, 39.51], [-8.69, -0.42, 39.53], [-11.0, -0.37, 38.2], [-12.14, 2.06, 38.17], [-5.61, -2.0, 35.87], [-6.45, 0.51, 35.75], [-8.75, -0.06, 34.68], [-9.93, 2.46, 34.89], [-3.94, -0.69, 53.87], [-4.94, 1.47, 54.73], [-7.15, 1.32, 53.34], [-8.34, 3.81, 53.23], [-1.82, -0.31, 50.73], [-2.96, 2.1, 50.83], [-5.25, 2.14, 49.51], [-6.39, 4.56, 49.49], [-3.72, -1.18, 47.02], [-4.86, 1.24, 47.04], [-7.17, 1.31, 45.75], [-8.31, 3.73, 45.73], [-1.8, -0.35, 43.27], [-2.94, 2.07, 43.29], [-5.25, 2.14, 42.0], [-6.39, 4.56, 41.97], [-3.72, -1.18, 39.51], [-4.86, 1.24, 39.53], [-7.14, 1.28, 38.2], [-8.29, 3.69, 38.29], [-1.82, -0.43, 35.7], [-2.86, 2.1, 35.73], [-5.01, 2.39, 34.2], [-6.55, 4.57, 34.37], [-15.43, -5.67, 53.87], [-16.43, -3.51, 54.73], [-3.32, 2.98, 53.34], [-4.51, 5.47, 53.23], [-13.31, -5.29, 50.73], [-14.45, -2.88, 50.83], [-16.74, -2.84, 49.51], [-17.88, -0.42, 49.49], [-15.21, -6.16, 47.02], [-16.35, -3.74, 47.04], [-3.34, 2.97, 45.75], [-4.48, 5.39, 45.73], [-13.3, -5.33, 43.27], [-14.43, -2.91, 43.29], [-16.74, -2.84, 42.0], [-17.88, -0.42, 41.97], [-15.21, -6.16, 39.51], [-16.35, -3.74, 39.53], [-3.36, 2.96, 38.22], [-4.49, 5.39, 38.2], [-13.45, -5.16, 35.82], [-14.29, -2.65, 35.97], [-16.74, -2.41, 35.18], [-17.91, -0.24, 34.51], [-11.6, -4.01, 53.87], [-12.6, -1.85, 54.73], [-14.81, -2.0, 53.34], [-16.0, 0.49, 53.23], [-9.48, -3.63, 50.73], [-10.62, -1.22, 50.83], [-12.91, -1.18, 49.51], [-14.05, 1.24, 49.49], [-11.38, -4.5, 47.02], [-12.52, -2.08, 47.04], [-14.83, -2.01, 45.75], [-15.97, 0.41, 45.73], [-9.46, -3.67, 43.27], [-10.6, -1.25, 43.29], [-12.91, -1.18, 42.0], [-14.05, 1.24, 41.97], [-11.38, -4.5, 39.51], [-12.52, -2.08, 39.53], [-14.86, -1.91, 38.4], [-15.98, 0.47, 38.23], [-9.42, -3.78, 35.65], [-10.7, -1.41, 35.72], [-12.9, -0.98, 34.22], [-14.2, 1.37, 34.27]], "relaxed_positions_A": [[-6.25, -0.26, 7.41], [-8.1, 1.22, 6.71], [-6.44, 2.54, 8.13], [-4.43, -1.58, 8.48], [-9.09, 0.57, 8.98], [-10.62, 2.54, 9.8], [-6.11, -2.02, 10.44], [-1.54, -0.05, 11.08], [-6.13, 1.96, 11.79], [-7.69, 3.98, 12.47], [-3.06, -0.65, 13.15], [-10.72, 1.38, 13.86], [-9.19, 3.38, 14.51], [-4.56, 5.39, 15.19], [-6.13, 0.77, 15.87], [-7.66, 2.76, 16.52], [-6.13, 4.79, 17.23], [-10.76, 0.17, 17.91], [-9.19, 2.18, 18.59], [-4.6, 4.21, 19.3], [-6.13, -0.43, 19.95], [-7.63, 1.58, 20.63], [-6.13, 3.59, 21.31], [-4.6, -1.05, 21.96], [-9.19, 0.98, 22.66], [-10.76, 3.0, 23.34], [-6.13, -1.63, 24.02], [-7.66, 0.4, 24.73], [-6.13, 2.4, 25.38], [-7.63, 4.41, 26.06], [-3.06, -0.22, 26.74], [-10.72, 1.78, 27.39], [-9.04, 3.76, 28.27], [-5.09, 5.56, 28.96], [-6.11, 1.14, 29.53], [-7.89, 3.02, 30.6], [-6.36, 4.94, 31.54], [-11.15, 0.55, 31.79], [-9.9, 2.82, 32.31], [-3.93, 4.34, 32.26], [-3.19, 6.38, 7.41], [-1.97, 1.22, 6.71], [-15.63, -4.09, 8.13], [-16.69, -1.58, 8.48], [-2.97, 0.57, 8.98], [-4.49, 2.54, 9.8], [-3.04, 4.62, 10.44], [-13.79, -0.05, 11.08], [-15.32, -4.67, 11.79], [-16.89, -2.66, 12.47], [-15.32, -0.65, 13.15], [-4.6, 1.38, 13.86], [-3.06, 3.38, 14.51], [-13.76, -1.25, 15.19], [-15.32, -5.87, 15.87], [-1.53, 2.76, 16.52], [-15.32, -1.85, 17.23], [-4.63, 0.17, 17.91], [-3.06, 2.18, 18.59], [-13.79, -2.43, 19.3], [-3.06, 6.21, 19.95], [-1.5, 1.58, 20.63], [-15.32, -3.04, 21.31], [-16.85, -1.05, 21.96], [-3.06, 0.98, 22.66], [-4.63, 3.0, 23.34], [-3.06, 5.01, 24.02], [-1.53, 0.4, 24.73], [-15.32, -4.24, 25.38], [-16.82, -2.23, 26.06], [-15.32, -0.22, 26.74], [-4.6, 1.78, 27.39], [-3.13, 4.03, 28.15], [-13.65, -0.86, 28.6], [-15.17, -6.34, 29.16], [-16.43, -3.85, 29.5], [-15.2, -1.73, 30.47], [-4.63, 0.57, 31.74], [-3.27, 2.46, 30.72], [-14.01, -2.73, 32.54], [-12.38, -0.26, 7.41], [-14.22, 1.22, 6.71], [-9.51, -4.09, 8.13], [-10.56, -1.58, 8.48], [-15.22, 0.57, 8.98], [-13.69, -4.1, 9.8], [-12.24, -2.02, 10.44], [-7.66, -0.05, 11.08], [-12.26, 1.96, 11.79], [-10.76, -2.66, 12.47], [-9.19, -0.65, 13.15], [-13.79, -5.26, 13.86], [-12.26, -3.26, 14.51], [-7.63, -1.25, 15.19], [-12.26, 0.77, 15.87], [-10.72, -3.87, 16.52], [-9.19, -1.85, 17.23], [-16.89, 0.17, 17.91], [-12.26, -4.46, 18.59], [-7.66, -2.43, 19.3], [-12.26, -0.43, 19.95], [-13.76, 1.58, 20.63], [-9.19, -3.04, 21.31], [-10.72, -1.05, 21.96], [-15.32, 0.98, 22.66], [-13.82, -3.64, 23.34], [-12.26, -1.63, 24.02], [-13.79, 0.4, 24.73], [-12.26, 2.4, 25.38], [-10.69, -2.23, 26.06], [-9.19, -0.22, 26.74], [-13.79, -4.86, 27.39], [-12.14, -2.97, 28.12], [-7.75, -0.82, 28.79], [-12.18, 1.15, 29.45], [-10.6, -3.4, 30.18], [-9.45, -1.12, 30.75], [-16.72, 0.15, 31.28], [-12.17, -4.49, 31.92], [-7.63, -1.32, 32.54], [-7.76, -2.34, 53.88], [-8.77, -0.19, 54.74], [-10.98, -0.33, 53.35], [-12.17, 2.15, 53.23], [-5.65, -1.97, 50.73], [-6.79, 0.45, 50.83], [-9.08, 0.48, 49.51], [-10.22, 2.91, 49.49], [-7.55, -2.84, 47.03], [-8.69, -0.41, 47.05], [-10.99, -0.35, 45.75], [-12.13, 2.08, 45.73], [-5.63, -2.01, 43.27], [-6.77, 0.42, 43.29], [-9.08, 0.48, 42.0], [-10.22, 2.91, 41.98], [-7.55, -2.84, 39.51], [-8.69, -0.41, 39.53], [-11.0, -0.37, 38.2], [-12.14, 2.06, 38.17], [-5.62, -1.99, 35.87], [-6.45, 0.52, 35.75], [-8.76, -0.05, 34.7], [-9.93, 2.46, 34.9], [-3.93, -0.68, 53.88], [-4.94, 1.47, 54.74], [-7.15, 1.33, 53.35], [-8.34, 3.81, 53.23], [-1.82, -0.31, 50.73], [-2.96, 2.11, 50.83], [-5.25, 2.14, 49.51], [-6.39, 4.57, 49.49], [-3.72, -1.18, 47.03], [-4.86, 1.25, 47.05], [-7.16, 1.31, 45.75], [-8.3, 3.74, 45.73], [-1.8, -0.35, 43.27], [-2.94, 2.08, 43.29], [-5.25, 2.14, 42.0], [-6.39, 4.57, 41.98], [-3.72, -1.18, 39.51], [-4.86, 1.25, 39.53], [-7.14, 1.29, 38.19], [-8.29, 3.7, 38.29], [-1.83, -0.42, 35.7], [-2.86, 2.1, 35.72], [-5.0, 2.4, 34.19], [-6.56, 4.58, 34.38], [-15.42, -5.66, 53.88], [-16.43, -3.51, 54.74], [-3.32, 2.99, 53.35], [-4.51, 5.47, 53.23], [-13.31, -5.28, 50.73], [-14.45, -2.87, 50.83], [-16.74, -2.84, 49.51], [-17.88, -0.41, 49.49], [-15.21, -6.16, 47.03], [-16.35, -3.73, 47.05], [-3.33, 2.97, 45.75], [-4.47, 5.4, 45.73], [-13.29, -5.33, 43.27], [-14.43, -2.9, 43.29], [-16.74, -2.84, 42.0], [-17.88, -0.41, 41.98], [-15.21, -6.16, 39.51], [-16.35, -3.73, 39.53], [-3.35, 2.96, 38.21], [-4.49, 5.39, 38.21], [-13.44, -5.16, 35.82], [-14.28, -2.65, 35.98], [-16.73, -2.42, 35.17], [-17.91, -0.24, 34.52], [-11.59, -4.0, 53.88], [-12.6, -1.85, 54.74], [-14.81, -1.99, 53.35], [-16.0, 0.49, 53.23], [-9.48, -3.63, 50.73], [-10.62, -1.21, 50.83], [-12.91, -1.18, 49.51], [-14.05, 1.25, 49.49], [-11.38, -4.5, 47.03], [-12.52, -2.07, 47.05], [-14.82, -2.01, 45.75], [-15.96, 0.42, 45.73], [-9.46, -3.67, 43.27], [-10.6, -1.24, 43.29], [-12.91, -1.18, 42.0], [-14.05, 1.25, 41.98], [-11.38, -4.5, 39.51], [-12.52, -2.07, 39.53], [-14.86, -1.9, 38.41], [-15.98, 0.48, 38.23], [-9.42, -3.78, 35.65], [-10.7, -1.42, 35.73], [-12.91, -0.99, 34.22], [-14.2, 1.37, 34.27]], "largest_force_eV_per_A": 0.026}, "notes_on_the_results": {"warnings": ["The joined cell has rearranged, moving an atom of In in AgInSe₂ by 1.5 Å, and another search could end elsewhere."]}, "run_times": ["structure search with the learned potential PET-MAD and D3 (216 atoms): 432 s on 16 vCPUs (AMD EPYC).", "r²SCAN+rVV10 potentials and edges of a bulk crystal in our DFT code, 2 runs (4 to 8 atoms): 6 to 7 s each on 16 vCPUs (AMD EPYC).", "HSE06 band edges of a bulk crystal in our DFT code, 2 runs (4 to 8 atoms): 14 to 26 s each on 16 vCPUs (AMD EPYC, Intel Xeon).", "r²SCAN+rVV10 relaxation of a slab in our DFT code, 5 runs (96 to 216 atoms): 173 to 1,864 s each on 16 vCPUs (Intel Xeon).", "r²SCAN+rVV10 single point of a slab in our DFT code, 2 runs (216 atoms): 445 to 750 s each on 60 vCPUs (Intel Xeon).", "r²SCAN+rVV10 single point of a slab in our DFT code, 3 runs (96 to 120 atoms): 167 to 420 s each on 16 vCPUs (AMD EPYC, Intel Xeon)."]}